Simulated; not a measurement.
{"subject": "Diffusion of the Al vacancy along the Σ9 (221)[1-10] symmetric tilt boundary of NiAl (CsCl type)", "series": ["Vacancies, alone or with a guest, diffusing along the Σ9 (221)[1-10] symmetric tilt boundary of NiAl (CsCl type), in which the moving element changes", "Diffusion of the Al vacancy along grain boundaries of NiAl (CsCl type), in which the boundary changes"], "method": "Plane-wave PAW r²SCAN in our DFT code, at a cutoff of 480 eV, with no spin–orbit coupling, zero-point energy, tunnelling or entropy. The periodic cell has 168 sites and one defect, 8.6 Å from its images. Its size is fixed, as are the atoms at its second boundary, 13.9 Å away. The perfect crystal's cell has 128 sites, and meshes that are about as dense. A learned potential proposed the defect's forms and the hops between them, some of several atoms at once, within about 4.5 Å of the boundary. An optimiser of ours then relaxed on r²SCAN's forces the forms that might be lowest, and the forms and saddles of the lowest routes, aiming at 0.03 eV/Å, on 5 k-points and with a Gaussian smearing of 0.25 eV. Those runs had no spin. Hops in which atoms pass from site to site in a ring round the cell, or that take an antisite about half its width from the rest of the defect, were left out. Each relaxed hop was traced from end to end, in steps that move no atom by more than about 1 Å, so a short one may have no points but its ends and its top. No frequencies were calculated. Each energy is a single point on 30 k-points, with a search for lower electronic states, extrapolated from a smearing of 0.15 eV. There the program solves a few k-points and interpolates to the rest, and the search's trials take a coarser mesh. The other methods are such single points on r²SCAN's deciding structures, on 30 k-points, scaled to their own volume of NiAl: PBEsol (360 eV, lengths × 0.9993) and RPBE (360 eV, lengths × 1.0186). Lengths, charges and moments are r²SCAN's. A route is a chain of hops that carries the defect on without end, at least partly along the named direction, and its migration barrier is its highest point over that defect's lowest form. Either element could hop into the vacancy, making antisites near it (up to three in the search's starts), so the defect is any such group that lacks one Al atom, and it travels whole. Routes that need a second vacancy are left out. The clean boundary has the crystal's composition, and a strongly bound defect may mean that a real one doesn't. Each migration barrier counts from the lowest state in its own cell, so where the boundary binds the mover it can have a higher one than the crystal and still carry more.", "known_errors": "In random cases without a gap, a second search, twice as hard and on another potential, changed the easiest direction's value by 0.03 eV on average (2% of the mean value), and by over 0.1 eV in 4 of 32, and the other direction's by 0.02 eV on average (1% of the mean value), and by over 0.1 eV in 3 of 32. In tests, mostly of metals' grain boundaries, a new search in a cell of about twice the area changed the easiest direction's value by 0.15 eV on average (8% of the mean value), and by over 0.1 eV in 7 of 12, and the other direction's by 0.13 eV on average (6% of the mean value), and by over 0.1 eV in 3 of 11. One ordered boundary or interface at 0 K isn't a real one, which is more disordered and has many routes. ", "lab_check": "Too few measurements could be compared to pass or fail our migration barriers in conducting compounds. The mean error of r²SCAN was 1.56 eV for 3 loosely measured activation energies of guests in films of TiN (205% of their size, with all of ours too high). Such measurements disagree widely, and a film may have open gaps between its grains.", "clean_boundary": {"method": "r²SCAN", "crystal": "CsCl type", "sigma": 9, "disorientation_deg": 38.94, "energy_J_m2": 1.198, "excess_volume_A": 0.5, "roomiest_hole_radius_A": 2.11, "roomiest_hole_radius_in_the_bulk_A": 1.6, "repeat_in_coincidence_cells": 1, "found_by": "A search of 5,180 trials on interatomic potentials, ranked by the learned PET-MAD, varied the grains' slide, the boundary's number of atoms and its repeat, at the crystal's composition. r²SCAN relaxed the lowest candidates, and this is the lowest of those that ended soundly, or the simplest that ties with it. Another form lies within 3% of its energy."}, "in_the_perfect_crystal": [{"defect": "the Al vacancy", "searched": {"PET-MAD": {"starts": 131, "forms": 92, "paths": 48}, "r²SCAN": {"forms": 8, "paths": 1}}, "forms": [{"form": "A", "antisites": ["Ni on Al, 2.5 Å from the empty site"], "element_of_the_empty_site": "Ni", "emptiest_Ni_site_before_it_was_emptied": {"neighbours_A": {"Al": [2.48, 2.48, 2.48, 2.48, 2.48, 2.48, 2.48, 2.48], "Ni": [2.86, 2.86, 2.86, 2.86, 2.86, 2.86]}, "next_atom_beyond_those_A": 4.05, "Voronoi_volume_A3": 11.7}, "nearest_atom_to_that_site_now_A": 2.33, "over_the_lowest_form_eV": {"r²SCAN": 0.0}}, {"form": "B", "antisites": ["Ni on Al, 4.7 Å from the empty site"], "element_of_the_empty_site": "Ni", "emptiest_Ni_site_before_it_was_emptied": {"neighbours_A": {"Al": [2.48, 2.48, 2.48, 2.48, 2.48, 2.48, 2.48, 2.48], "Ni": [2.86, 2.86, 2.86, 2.86, 2.86, 2.86]}, "next_atom_beyond_those_A": 4.05, "Voronoi_volume_A3": 11.7}, "nearest_atom_to_that_site_now_A": 2.42, "over_the_lowest_form_eV": {"r²SCAN": 0.09}}, {"form": "C", "emptiest_Al_site_before_it_was_emptied": {"neighbours_A": {"Ni": [2.48, 2.48, 2.48, 2.48, 2.48, 2.48, 2.48, 2.48], "Al": [2.86, 2.86, 2.86, 2.86, 2.86, 2.86]}, "next_atom_beyond_those_A": 4.05, "Voronoi_volume_A3": 11.7}, "nearest_atom_to_that_site_now_A": 2.45, "over_the_lowest_form_eV": {"r²SCAN": 0.48}}, {"form": "D", "antisites": ["Al on Ni, 5.0 Å from the empty site", "Ni on Al, 2.5 Å from the empty site", "Ni on Al, 4.7 Å from the empty site"], "element_of_the_empty_site": "Ni", "emptiest_Ni_site_before_it_was_emptied": {"neighbours_A": {"Al": [2.48, 2.48, 2.48, 2.48, 2.48, 2.48, 2.48, 2.48], "Ni": [2.86, 2.86, 2.86, 2.86, 2.86, 2.86]}, "next_atom_beyond_those_A": 4.05, "Voronoi_volume_A3": 11.7}, "nearest_atom_to_that_site_now_A": 2.07, "over_the_lowest_form_eV": {"r²SCAN": 1.71}}, {"form": "E", "antisites": ["Al on Ni, 4.0 Å from the empty site", "Ni on Al, 2.5 Å from the empty site", "Ni on Al, 4.7 Å from the empty site"], "element_of_the_empty_site": "Ni", "emptiest_Ni_site_before_it_was_emptied": {"neighbours_A": {"Al": [2.48, 2.48, 2.48, 2.48, 2.48, 2.48, 2.48, 2.48], "Ni": [2.86, 2.86, 2.86, 2.86, 2.86, 2.86]}, "next_atom_beyond_those_A": 4.05, "Voronoi_volume_A3": 11.7}, "nearest_atom_to_that_site_now_A": 2.27, "over_the_lowest_form_eV": {"r²SCAN": 1.79}}, {"form": "F", "antisites": ["Al on Ni, 4.0 Å from the empty site", "Ni on Al, 2.5 Å from the empty site", "Ni on Al, 4.7 Å from the empty site"], "element_of_the_empty_site": "Ni", "emptiest_Ni_site_before_it_was_emptied": {"neighbours_A": {"Al": [2.48, 2.48, 2.48, 2.48, 2.48, 2.48, 2.48, 2.48], "Ni": [2.86, 2.86, 2.86, 2.86, 2.86, 2.86]}, "next_atom_beyond_those_A": 4.05, "Voronoi_volume_A3": 11.7}, "nearest_atom_to_that_site_now_A": 2.23, "over_the_lowest_form_eV": {"r²SCAN": 1.84}}, {"form": "G", "antisites": ["Al on Ni, 5.0 Å from the empty site", "Ni on Al, 4.7 Å from the empty site", "Ni on Al, 4.7 Å from the empty site"], "element_of_the_empty_site": "Ni", "emptiest_Ni_site_before_it_was_emptied": {"neighbours_A": {"Al": [2.48, 2.48, 2.48, 2.48, 2.48, 2.48, 2.48, 2.48], "Ni": [2.86, 2.86, 2.86, 2.86, 2.86, 2.86]}, "next_atom_beyond_those_A": 4.05, "Voronoi_volume_A3": 11.7}, "nearest_atom_to_that_site_now_A": 2.18, "over_the_lowest_form_eV": {"r²SCAN": 1.9}}, {"form": "H", "antisites": ["Al on Ni, 4.0 Å from the empty site", "Ni on Al, 4.7 Å from the empty site", "Ni on Al, 4.7 Å from the empty site"], "element_of_the_empty_site": "Ni", "emptiest_Ni_site_before_it_was_emptied": {"neighbours_A": {"Al": [2.48, 2.48, 2.48, 2.48, 2.48, 2.48, 2.48, 2.48], "Ni": [2.86, 2.86, 2.86, 2.86, 2.86, 2.86]}, "next_atom_beyond_those_A": 4.05, "Voronoi_volume_A3": 11.7}, "nearest_atom_to_that_site_now_A": 2.38, "over_the_lowest_form_eV": {"r²SCAN": 1.95}}], "main_hops": [{"hop": 1, "between_forms": ["C", "C"], "atoms_that_move_A": [["Al", 2.81]], "Al_at_the_top": {"neighbours_A": {"Ni": [2.29, 2.29, 2.29, 2.29]}, "next_atom_beyond_those_A": 3.16, "Voronoi_volume_A3": 15.6, "Bader_charge_e": 1.86}, "top_over_its_two_ends_eV": {"r²SCAN": [1.51, 1.51]}, "top_over_the_lowest_form_eV": {"r²SCAN": 1.99}}], "lowest_route_in_any_direction": {"hops_in_a_repeat": 1, "repeat_A": 2.86, "highest_hop": 1, "migration_barrier_eV": {"r²SCAN": 1.99, "PBEsol": 1.91, "RPBE": 1.65}}}], "at_the_boundary": [{"defect": "the Al vacancy", "searched": {"PET-MAD": {"starts": 794, "forms": 262, "paths": 1091}, "r²SCAN": {"forms": 17, "paths": 11, "further_tops_looked_at": 4}}, "forms": [{"form": "A", "antisites": ["Ni on Al, 4.2 Å from the empty site"], "element_of_the_empty_site": "Ni", "emptiest_Ni_site_before_it_was_emptied": {"height_A": 3.7, "neighbours_A": {"Ni": [2.4, 2.78, 2.78, 2.89, 2.9, 3.09, 3.09], "Al": [2.41, 2.43, 2.46, 2.46, 2.5, 2.5, 2.52]}, "next_atom_beyond_those_A": 3.97, "Voronoi_volume_A3": 11.6}, "nearest_atom_to_that_site_now_A": 2.17, "over_the_lowest_form_eV": {"r²SCAN": 0.0}}, {"form": "B", "antisites": ["Ni on Al, 4.1 Å from the empty site"], "element_of_the_empty_site": "Ni", "emptiest_Ni_site_before_it_was_emptied": {"height_A": 3.66, "neighbours_A": {"Al": [2.37, 2.43, 2.49, 2.49, 2.49, 2.5, 2.5], "Ni": [2.43]}, "next_atom_beyond_those_A": 2.76, "Voronoi_volume_A3": 11.7}, "nearest_atom_to_that_site_now_A": 2.17, "over_the_lowest_form_eV": {"r²SCAN": 0.06}}, {"form": "C", "antisites": ["Ni on Al, 2.5 Å from the empty site"], "element_of_the_empty_site": "Ni", "emptiest_Ni_site_before_it_was_emptied": {"height_A": 3.66, "neighbours_A": {"Al": [2.37, 2.43, 2.49, 2.49, 2.49, 2.5, 2.5], "Ni": [2.43]}, "next_atom_beyond_those_A": 2.76, "Voronoi_volume_A3": 11.7}, "nearest_atom_to_that_site_now_A": 2.16, "over_the_lowest_form_eV": {"r²SCAN": 0.07}}, {"form": "D", "atoms_between_sites": ["Ni"], "element_of_the_empty_site": "Ni", "emptiest_Ni_site_before_it_was_emptied": {"height_A": 3.7, "neighbours_A": {"Ni": [2.4, 2.78, 2.78, 2.89, 2.9, 3.09, 3.09], "Al": [2.41, 2.43, 2.46, 2.46, 2.5, 2.5, 2.52]}, "next_atom_beyond_those_A": 3.97, "Voronoi_volume_A3": 11.6}, "nearest_atom_to_that_site_now_A": 2.13, "over_the_lowest_form_eV": {"r²SCAN": 0.12}}, {"form": "E", "antisites": ["Ni on Al, 4.7 Å from the empty site"], "element_of_the_empty_site": "Ni", "emptiest_Ni_site_before_it_was_emptied": {"height_A": 3.66, "neighbours_A": {"Al": [2.37, 2.43, 2.49, 2.49, 2.49, 2.5, 2.5], "Ni": [2.43]}, "next_atom_beyond_those_A": 2.76, "Voronoi_volume_A3": 11.7}, "nearest_atom_to_that_site_now_A": 2.15, "over_the_lowest_form_eV": {"r²SCAN": 0.18}}, {"form": "F", "antisites": ["Ni on Al, 2.5 Å from the empty site"], "element_of_the_empty_site": "Ni", "emptiest_Ni_site_before_it_was_emptied": {"height_A": 3.66, "neighbours_A": {"Al": [2.37, 2.43, 2.49, 2.49, 2.49, 2.5, 2.5], "Ni": [2.43]}, "next_atom_beyond_those_A": 2.76, "Voronoi_volume_A3": 11.7}, "nearest_atom_to_that_site_now_A": 2.16, "over_the_lowest_form_eV": {"r²SCAN": 0.28}}, {"form": "G", "antisites": ["Ni on Al, 4.7 Å from the empty site"], "element_of_the_empty_site": "Ni", "emptiest_Ni_site_before_it_was_emptied": {"height_A": 3.66, "neighbours_A": {"Al": [2.37, 2.43, 2.49, 2.49, 2.49, 2.5, 2.5], "Ni": [2.43]}, "next_atom_beyond_those_A": 2.76, "Voronoi_volume_A3": 11.7}, "nearest_atom_to_that_site_now_A": 2.15, "over_the_lowest_form_eV": {"r²SCAN": 0.29}}, {"form": "H", "emptiest_Al_site_before_it_was_emptied": {"height_A": 2.28, "neighbours_A": {"Ni": [2.38, 2.42, 2.42, 2.49, 2.49, 2.49, 2.79], "Al": [2.65, 2.74, 2.74, 2.88, 3.11, 3.11]}, "next_atom_beyond_those_A": 3.84, "Voronoi_volume_A3": 12.8}, "nearest_atom_to_that_site_now_A": 2.29, "over_the_lowest_form_eV": {"r²SCAN": 0.38}}, {"form": "I", "antisites": ["Ni on Al, 2.5 Å from the empty site"], "atoms_between_sites": ["Ni"], "element_of_the_empty_site": "Ni", "emptiest_Ni_site_before_it_was_emptied": {"height_A": 3.66, "neighbours_A": {"Al": [2.37, 2.43, 2.49, 2.49, 2.49, 2.5, 2.5], "Ni": [2.43]}, "next_atom_beyond_those_A": 2.76, "Voronoi_volume_A3": 11.7}, "nearest_atom_to_that_site_now_A": 2.14, "host_atoms_well_off_their_sites": 1, "over_the_lowest_form_eV": {"r²SCAN": 0.42}}, {"form": "J", "emptiest_Al_site_before_it_was_emptied": {"height_A": 0.24, "neighbours_A": {"Ni": [2.34, 2.37, 2.37, 2.43, 2.57, 2.57], "Al": [2.65, 2.75, 2.81, 2.81, 2.98, 2.98]}, "next_atom_beyond_those_A": 3.54, "Voronoi_volume_A3": 12.9}, "nearest_atom_to_that_site_now_A": 2.21, "over_the_lowest_form_eV": {"r²SCAN": 0.53}}, {"form": "K", "antisites": ["Ni on Al, 2.5 Å from the empty site"], "element_of_the_empty_site": "Ni", "emptiest_Ni_site_before_it_was_emptied": {"height_A": 3.66, "neighbours_A": {"Al": [2.37, 2.43, 2.49, 2.49, 2.49, 2.5, 2.5], "Ni": [2.43]}, "next_atom_beyond_those_A": 2.76, "Voronoi_volume_A3": 11.7}, "nearest_atom_to_that_site_now_A": 2.08, "over_the_lowest_form_eV": {"r²SCAN": 0.81}}, {"form": "L", "emptiest_Al_site_before_it_was_emptied": {"height_A": 0.28, "neighbours_A": {"Ni": [2.44, 2.46, 2.51, 2.56, 2.56, 2.62], "Al": [2.81, 2.81, 2.92, 2.92, 2.97, 2.97, 3.06]}, "next_atom_beyond_those_A": 3.82, "Voronoi_volume_A3": 14.2}, "nearest_atom_to_that_site_now_A": 2.41, "over_the_lowest_form_eV": {"r²SCAN": 1.13}}, {"form": "M", "antisites": ["Ni on Al, 3.9 Å from the empty site"], "atoms_between_sites": ["Ni"], "element_of_the_empty_site": "Ni", "emptiest_Ni_site_before_it_was_emptied": {"height_A": 1.28, "neighbours_A": {"Al": [2.34, 2.39, 2.56, 2.56, 2.58, 2.58, 2.79], "Ni": [2.43, 2.55, 2.62, 2.62]}, "next_atom_beyond_those_A": 3.68, "Voronoi_volume_A3": 12.0}, "nearest_atom_to_that_site_now_A": 2.25, "host_atoms_well_off_their_sites": 1, "over_the_lowest_form_eV": {"r²SCAN": 1.28}}, {"form": "N", "emptiest_Al_site_before_it_was_emptied": {"height_A": 4.01, "neighbours_A": {"Ni": [2.41, 2.44, 2.49, 2.49, 2.51, 2.55, 2.55, 2.67], "Al": [2.74, 2.74, 2.85, 2.88, 2.88, 2.93]}, "next_atom_beyond_those_A": 3.9, "Voronoi_volume_A3": 12.0}, "nearest_atom_to_that_site_now_A": 2.35, "host_atoms_well_off_their_sites": 1, "over_the_lowest_form_eV": {"r²SCAN": 1.29}}], "main_hops": [{"hop": 1, "between_forms": ["J", "L"], "atoms_that_move_A": [["Al", 2.61]], "Al_at_the_top": {"height_A": 0.49, "neighbours_A": {"Ni": [2.26, 2.27, 2.44, 2.59], "Al": [2.73, 2.8]}, "next_atom_beyond_those_A": 2.97, "Voronoi_volume_A3": 16.1, "Bader_charge_e": 1.67}, "top_over_its_two_ends_eV": {"r²SCAN": [0.87, 0.27]}, "top_over_the_lowest_form_eV": {"r²SCAN": 1.39}}, {"hop": 2, "between_forms": ["N", "K"], "atoms_that_move_A": [["Al", 2.34], ["Ni", 2.06]], "Al_at_the_top": {"height_A": 3.38, "neighbours_A": {"Ni": [2.35, 2.41, 2.41, 2.44, 2.58], "Al": [2.74, 2.92]}, "next_atom_beyond_those_A": 3.03, "Voronoi_volume_A3": 15.5, "Bader_charge_e": 1.64}, "top_over_its_two_ends_eV": {"r²SCAN": [0.29, 0.77]}, "top_over_the_lowest_form_eV": {"r²SCAN": 1.58}}, {"hop": 3, "between_forms": ["N", "I"], "atoms_that_move_A": [["Ni", 2.59]], "Ni_at_the_top": {"height_A": 3.79, "neighbours_A": {"Al": [2.32, 2.33, 2.34, 2.59, 2.68], "Ni": [2.55, 2.57, 2.66, 2.81]}, "next_atom_beyond_those_A": 3.22, "Voronoi_volume_A3": 13.8, "Bader_charge_e": -1.4}, "top_over_its_two_ends_eV": {"r²SCAN": [0.34, 1.21]}, "top_over_the_lowest_form_eV": {"r²SCAN": 1.63}}, {"hop": 4, "between_forms": ["H", "K"], "atoms_that_move_A": [["Al", 2.6], ["Ni", 2.42]], "Al_at_the_top": {"height_A": 1.96, "neighbours_A": {"Ni": [2.34, 2.34, 2.36, 2.56, 2.65, 2.83], "Al": [2.72, 2.83, 2.84]}, "next_atom_beyond_those_A": 3.01, "Voronoi_volume_A3": 14.3, "Bader_charge_e": 1.61}, "top_over_its_two_ends_eV": {"r²SCAN": [1.32, 0.89]}, "top_over_the_lowest_form_eV": {"r²SCAN": 1.7}}, {"hop": 5, "between_forms": ["M", "C"], "atoms_that_move_A": [["Ni", 2.64]], "Ni_at_the_top": {"height_A": 1.4, "neighbours_A": {"Al": [2.27, 2.28, 2.31, 2.57], "Ni": [2.39, 2.52, 2.58, 2.83]}, "next_atom_beyond_those_A": 3.14, "Voronoi_volume_A3": 13.3, "Bader_charge_e": -1.46}, "top_over_its_two_ends_eV": {"r²SCAN": [0.48, 1.69]}, "top_over_the_lowest_form_eV": {"r²SCAN": 1.75}}], "lowest_route_along_[1-10]": {"hops_in_a_repeat": 2, "repeat_A": {"[1-10]": 4.05, "[11-4]": 0.0}, "highest_hop": 1, "migration_barrier_eV": {"r²SCAN": 1.39, "PBEsol": 1.4, "RPBE": 1.23}}, "lowest_route_along_[11-4]": {"hops_in_a_repeat": 7, "repeat_A": {"[1-10]": 2.03, "[11-4]": 6.08}, "highest_hop": 5, "migration_barrier_eV": {"r²SCAN": 1.75, "PBEsol": 1.66, "RPBE": 1.47}}}], "result": {"in the perfect crystal": {"migration_barrier_eV": {"r²SCAN": 1.99, "PBEsol": 1.91, "RPBE": 1.65}}, "along [1-10]": {"migration_barrier_eV": {"r²SCAN": 1.39, "PBEsol": 1.4, "RPBE": 1.23}}, "along [11-4]": {"migration_barrier_eV": {"r²SCAN": 1.75, "PBEsol": 1.66, "RPBE": 1.47}}, "segregation_energy_eV_negative_if_bound": {"r²SCAN": -0.3, "PBEsol": -0.28, "RPBE": -0.27}, "easiest_top_over_the_lowest_state_in_the_perfect_crystal_eV": {"r²SCAN": 1.09, "PBEsol": 1.12, "RPBE": 0.96}, "easiest_direction_less_the_perfect_crystal_eV": {"r²SCAN": -0.6, "PBEsol": -0.5, "RPBE": -0.41}, "agreement": "The methods agree on the sign. In r²SCAN, PBEsol and RPBE the migration barrier is lower along the boundary. They span 0.19 eV, or 32% of the largest.", "with_the_segregation_energy_counted": {"about": "That difference plus the segregation energy is the change in the activation energy of the flux that this defect carries, while it's dilute and in equilibrium with the perfect crystal. A strongly bound one soon fills its sites, and then gains less. Another defect may carry more.", "easiest_direction_less_the_perfect_crystal_eV": {"r²SCAN": -0.9, "PBEsol": -0.78, "RPBE": -0.68}, "agreement": "The methods agree on the sign. In r²SCAN, PBEsol and RPBE that flux has a lower activation energy along the boundary. They span 0.22 eV, or 24% of the largest."}, "second_code": "On the same structures and the relaxations' k-points, r²SCAN gives the easiest route a migration barrier of 1.41 eV in our DFT code and 1.40 eV in VASP, 0% apart.", "log10_rates": {"about": "The common logarithm of (kT/h) exp(−E/kT), per second, with that migration barrier as E. The prefactor is assumed, and entropies and correlation are left out, so it may be off by a few powers of ten. It's for a defect that is already there.", "at_100_C": {"easiest direction": {"r²SCAN": -5.9, "PBEsol": -6.0, "RPBE": -3.7, "spread": 2.3}, "perfect crystal": {"r²SCAN": -14.0, "PBEsol": -12.9, "RPBE": -9.4, "spread": 4.6}}, "at_400_C": {"easiest direction": {"r²SCAN": 2.7, "PBEsol": 2.7, "RPBE": 3.9, "spread": 1.2}, "perfect crystal": {"r²SCAN": -1.8, "PBEsol": -1.2, "RPBE": 0.8, "spread": 2.6}}}}, "structures": {"of": "the Al vacancy, at the boundary, relaxed in r²SCAN", "cell_A": [[6.075, 6.075, 0.0], [-6.075, 6.075, 0.0], [0.0, 0.0, 27.7289]], "boundary_at_z_A": 13.86, "symbols": "Ni Ni Ni Ni Ni Ni Ni Ni Ni Ni Ni Ni Al Al Al Al Al Al Al Al Al Ni Ni Ni Ni Ni Ni Ni Ni Ni Ni Ni Ni Ni Ni Ni Ni Ni Ni Ni Ni Ni Ni Ni Ni Ni Ni Ni Ni Ni Ni Ni Ni Ni Ni Ni Ni Ni Ni Ni Ni Ni Ni Ni Ni Ni Ni Ni Ni Ni Ni Ni Ni Ni Ni Ni Ni Ni Ni Ni Ni Ni Ni Ni Ni Ni Ni Ni Ni Ni Ni Ni Ni Al Al Al Al Al Al Al Al Al Al Al Al Al Al Al Al Al Al Al Al Al Al Al Al Al Al Al Al Al Al Al Al Al Al Al Al Al Al Al Al Al Al Al Al Al Al Al Al Al Al Al Al Al Al Al Al Al Al Al Al Al Al Al Al Al Al Al Al Al Al Al Al Al Al", "lowest_form_A": [[2.02, 8.18, 1.28], [-0.0, 6.52, 1.34], [-0.0, 10.44, 26.16], [2.02, 12.04, 26.34], [4.05, 2.11, 1.28], [2.02, 0.44, 1.34], [2.02, 4.37, 26.16], [4.05, 5.97, 26.34], [6.08, 8.18, 1.28], [4.05, 6.52, 1.34], [4.05, 10.44, 26.16], [6.08, 12.04, 26.34], [2.02, 10.37, 0.31], [-0.0, 8.34, 27.45], [2.02, 6.4, 27.49], [4.05, 4.29, 0.31], [2.02, 2.27, 27.45], [4.05, 0.33, 27.49], [6.08, 10.37, 0.31], [4.05, 8.34, 27.45], [6.08, 6.4, 27.49], [2.03, 10.28, 2.75], [2.03, 7.67, 3.67], [-0.0, 10.89, 4.55], [-0.0, 8.26, 5.45], [2.02, 11.62, 6.43], [2.04, 8.9, 7.44], [1.99, 6.22, 8.33], [-0.02, 9.66, 9.32], [0.02, 6.82, 10.17], [2.03, 10.17, 11.09], [1.99, 7.79, 12.31], [0.0, 6.16, 12.48], [-0.0, 10.04, 15.13], [2.08, 11.65, 15.26], [0.0, 7.96, 16.59], [-0.0, 10.59, 17.5], [2.02, 7.35, 18.38], [2.03, 9.99, 19.28], [0.0, 6.61, 20.26], [0.0, 9.33, 21.26], [0.0, 12.02, 22.21], [2.02, 8.61, 23.16], [2.03, 11.38, 24.02], [-0.0, 8.04, 24.95], [4.05, 4.2, 2.75], [4.05, 1.6, 3.68], [2.02, 4.81, 4.54], [2.02, 2.17, 5.45], [4.05, 5.55, 6.49], [4.04, 2.86, 7.45], [4.05, 0.14, 8.39], [2.04, 3.56, 9.32], [1.98, 0.77, 10.19], [4.05, 4.07, 11.12], [4.04, 1.7, 12.32], [2.03, 0.08, 12.49], [2.03, 3.94, 15.1], [3.99, 5.56, 15.32], [2.03, 1.87, 16.58], [2.04, 4.5, 17.47], [4.06, 1.28, 18.39], [4.05, 3.92, 19.29], [2.03, 0.54, 20.25], [2.02, 3.25, 21.25], [2.02, 5.94, 22.22], [4.05, 2.54, 23.16], [4.05, 5.31, 24.02], [2.02, 1.96, 24.95], [6.07, 10.28, 2.75], [6.07, 7.67, 3.67], [4.05, 10.91, 4.56], [4.05, 8.24, 5.46], [6.08, 11.63, 6.43], [6.06, 8.88, 7.44], [6.1, 6.22, 8.35], [4.05, 9.65, 9.31], [4.03, 6.28, 12.26], [6.06, 10.17, 11.09], [6.1, 7.79, 12.29], [-0.06, 11.91, 13.68], [4.07, 9.98, 15.09], [6.08, 11.69, 15.21], [4.06, 7.94, 16.57], [4.04, 10.56, 17.47], [6.08, 7.34, 18.33], [6.08, 9.99, 19.27], [4.05, 6.62, 20.25], [4.05, 9.32, 21.24], [4.05, 12.01, 22.21], [6.08, 8.61, 23.15], [6.08, 11.38, 24.02], [4.05, 8.04, 24.95], [-0.0, 11.66, 2.29], [0.0, 8.81, 2.75], [-0.0, 6.27, 4.02], [2.03, 9.6, 5.06], [2.03, 6.89, 5.96], [0.0, 10.26, 6.93], [-0.01, 7.59, 7.86], [2.02, 10.94, 8.81], [2.04, 8.18, 9.79], [-0.02, 11.64, 11.01], [-0.01, 8.85, 11.63], [1.92, 9.94, 13.56], [0.01, 7.85, 14.17], [2.01, 6.6, 16.12], [2.02, 9.4, 16.6], [2.02, 11.97, 17.85], [0.0, 8.65, 18.89], [0.0, 11.36, 19.8], [2.02, 7.97, 20.76], [2.03, 10.66, 21.69], [0.0, 7.29, 22.64], [0.0, 10.03, 23.64], [2.02, 6.57, 24.74], [2.02, 9.35, 25.5], [2.03, 5.59, 2.29], [2.02, 2.74, 2.75], [2.02, 0.19, 4.02], [4.05, 3.54, 5.07], [4.05, 0.83, 5.98], [2.02, 4.18, 6.93], [2.03, 1.51, 7.86], [4.05, 4.96, 8.9], [4.04, 2.12, 9.8], [2.05, 5.59, 10.86], [2.03, 2.84, 11.68], [4.16, 3.91, 13.55], [2.08, 5.74, 13.59], [1.91, 1.72, 14.18], [4.06, 0.52, 16.13], [4.05, 3.32, 16.61], [4.05, 5.9, 17.86], [2.02, 2.57, 18.88], [2.02, 5.28, 19.8], [4.05, 1.9, 20.77], [4.05, 4.59, 21.69], [2.03, 1.22, 22.64], [2.02, 3.95, 23.63], [4.05, 0.49, 24.74], [4.05, 3.27, 25.5], [4.05, 11.67, 2.3], [4.05, 8.81, 2.76], [4.05, 6.26, 4.04], [6.07, 9.6, 5.06], [6.07, 6.88, 5.96], [4.05, 10.27, 6.93], [4.04, 7.56, 7.92], [6.07, 10.93, 8.8], [6.04, 8.17, 9.81], [4.04, 11.66, 10.9], [4.04, 8.84, 11.65], [6.08, 9.89, 13.56], [4.05, 11.8, 13.63], [4.19, 7.74, 14.14], [6.08, 6.54, 16.0], [6.08, 9.4, 16.58], [6.08, 11.97, 17.85], [4.06, 8.64, 18.87], [4.05, 11.35, 19.79], [6.08, 7.97, 20.74], [6.08, 10.66, 21.68], [4.05, 7.29, 22.64], [4.05, 10.02, 23.63], [6.08, 6.57, 24.74], [6.08, 9.35, 25.5]], "top_of_the_easiest_route_A": [[2.02, 8.18, 1.28], [0.0, 6.52, 1.34], [0.0, 10.44, 26.16], [2.02, 12.04, 26.34], [4.05, 2.11, 1.28], [2.02, 0.44, 1.34], [2.02, 4.37, 26.16], [4.05, 5.97, 26.34], [6.08, 8.18, 1.28], [4.05, 6.52, 1.34], [4.05, 10.44, 26.16], [6.08, 12.04, 26.34], [2.02, 10.37, 0.31], [0.0, 8.34, 27.45], [2.02, 6.4, 27.49], [4.05, 4.29, 0.31], [2.02, 2.27, 27.45], [4.05, 0.33, 27.49], [6.08, 10.37, 0.31], [4.05, 8.34, 27.45], [6.08, 6.4, 27.49], [2.03, 10.28, 2.74], [2.03, 7.67, 3.67], [0.01, 10.9, 4.54], [0.01, 8.25, 5.44], [2.04, 11.62, 6.41], [2.04, 8.91, 7.42], [2.04, 6.23, 8.4], [0.01, 9.62, 9.3], [0.03, 6.85, 10.17], [2.02, 10.23, 11.18], [2.11, 7.7, 12.23], [-0.0, 6.21, 12.51], [-0.14, 10.08, 15.26], [2.09, 11.64, 15.31], [-0.02, 7.96, 16.61], [-0.01, 10.6, 17.56], [2.0, 7.36, 18.4], [2.01, 9.99, 19.3], [-0.02, 6.62, 20.27], [-0.02, 9.33, 21.27], [-0.01, 12.03, 22.22], [2.02, 8.61, 23.16], [2.02, 11.39, 24.02], [-0.01, 8.04, 24.96], [4.05, 4.21, 2.74], [4.05, 1.6, 3.66], [2.03, 4.82, 4.54], [2.03, 2.18, 5.43], [4.06, 5.56, 6.44], [4.07, 2.85, 7.41], [4.06, 0.15, 8.36], [2.04, 3.55, 9.32], [2.03, 0.82, 10.06], [4.07, 4.12, 11.12], [4.1, 1.73, 12.35], [2.09, 0.31, 12.33], [1.99, 3.94, 15.14], [3.95, 5.62, 15.26], [1.99, 1.85, 16.58], [2.0, 4.52, 17.51], [4.03, 1.27, 18.39], [4.02, 3.93, 19.31], [2.01, 0.54, 20.27], [2.01, 3.25, 21.26], [2.01, 5.94, 22.22], [4.04, 2.54, 23.16], [4.04, 5.31, 24.02], [2.02, 1.96, 24.96], [6.07, 10.28, 2.74], [6.08, 7.67, 3.67], [4.05, 10.89, 4.54], [4.06, 8.24, 5.46], [6.08, 11.62, 6.42], [6.08, 8.91, 7.41], [6.09, 6.23, 8.38], [4.06, 9.64, 9.34], [4.07, 6.88, 10.27], [6.11, 10.23, 11.11], [6.06, 7.75, 12.31], [4.2, 6.1, 12.61], [4.15, 10.04, 15.18], [6.08, 11.72, 15.17], [4.03, 7.95, 16.57], [4.0, 10.58, 17.51], [6.05, 7.33, 18.33], [6.05, 9.99, 19.27], [4.03, 6.62, 20.26], [4.04, 9.32, 21.25], [4.04, 12.02, 22.22], [6.07, 8.61, 23.15], [6.07, 11.38, 24.02], [4.04, 8.04, 24.96], [0.0, 11.67, 2.29], [0.0, 8.82, 2.75], [0.0, 6.27, 4.01], [2.03, 9.6, 5.05], [2.03, 6.89, 5.97], [0.01, 10.27, 6.92], [0.01, 7.58, 7.85], [2.04, 10.93, 8.82], [2.05, 8.24, 9.8], [0.02, 11.68, 10.88], [0.04, 8.84, 11.63], [0.81, 10.89, 13.38], [0.03, 7.92, 14.18], [1.98, 6.61, 16.14], [2.0, 9.42, 16.55], [2.0, 11.98, 17.87], [-0.02, 8.64, 18.9], [-0.02, 11.36, 19.83], [2.01, 7.97, 20.78], [2.01, 10.66, 21.7], [-0.01, 7.3, 22.65], [-0.01, 10.03, 23.64], [2.02, 6.57, 24.74], [2.02, 9.35, 25.51], [2.03, 5.59, 2.29], [2.03, 2.74, 2.74], [2.03, 0.19, 4.01], [4.06, 3.54, 5.05], [4.06, 0.82, 5.96], [2.04, 4.2, 6.93], [2.04, 1.52, 7.81], [4.06, 4.89, 8.82], [4.07, 2.14, 9.79], [2.05, 5.58, 10.89], [2.04, 2.81, 11.67], [4.09, 3.81, 13.62], [2.05, 5.74, 13.62], [2.02, 1.74, 14.19], [4.07, 0.52, 16.11], [4.0, 3.33, 16.67], [4.03, 5.91, 17.86], [2.0, 2.57, 18.88], [2.0, 5.28, 19.81], [4.03, 1.9, 20.77], [4.03, 4.59, 21.7], [2.02, 1.22, 22.65], [2.02, 3.95, 23.64], [4.05, 0.5, 24.74], [4.05, 3.27, 25.51], [4.05, 11.66, 2.29], [4.05, 8.81, 2.75], [4.06, 6.26, 4.02], [6.08, 9.6, 5.05], [6.08, 6.89, 5.96], [4.06, 10.27, 6.93], [4.06, 7.58, 7.89], [6.09, 10.94, 8.8], [6.08, 8.23, 9.81], [4.06, 11.69, 10.85], [4.06, 8.98, 11.72], [6.08, 9.86, 13.59], [3.95, 11.7, 13.57], [4.02, 7.86, 14.18], [6.06, 6.51, 15.97], [6.07, 9.4, 16.63], [6.05, 11.98, 17.86], [4.03, 8.64, 18.88], [4.03, 11.35, 19.81], [6.06, 7.97, 20.75], [6.06, 10.66, 21.69], [4.04, 7.3, 22.65], [4.04, 10.03, 23.64], [6.07, 6.57, 24.74], [6.07, 9.35, 25.5]]}, "run_times": ["search for forms and paths on the learned potential PET-MAD, 2 runs (167 atoms): 1,879 to 7,458 s each on 16 vCPUs (AMD EPYC, Intel Xeon).", "r²SCAN relaxations of forms, paths and saddles in our DFT code, 33 runs (127 to 167 atoms): 107 to 1,747 s each on 8 vCPUs (AMD EPYC, AMD EPYC 9755, Intel Xeon).", "search for forms and paths on the learned potential PET-MAD, 10 runs (127 to 167 atoms): 5 to 911 s each on 8 vCPUs (AMD EPYC, Intel Xeon).", "r²SCAN single point, with a search for lower electronic states, in our DFT code, 10 runs (167 atoms): 613 to 1,517 s each on 16 vCPUs (AMD EPYC 9755, AMD EPYC 9R45, Intel Xeon 6975P-C).", "r²SCAN single point, with a search for lower electronic states, in our DFT code, 9 runs (167 atoms): 45 to 58 s each on one H100.", "PBEsol stresses of the perfect crystal, for its lattice, in our DFT code (2 atoms): 5 s on 16 vCPUs (AMD EPYC).", "PBEsol single point, with a search for lower electronic states, in our DFT code, 2 runs (167 atoms): 528 to 586 s each on 16 vCPUs (Intel Xeon).", "PBEsol single point, with a search for lower electronic states, in our DFT code, 2 runs (167 atoms): 20 to 26 s each on one H100.", "RPBE stresses of the perfect crystal, for its lattice, in our DFT code (2 atoms): 7 s on 16 vCPUs (AMD EPYC).", "RPBE single point, with a search for lower electronic states, in our DFT code, 2 runs (167 atoms): 390 to 466 s each on 16 vCPUs (AMD EPYC, Intel Xeon).", "RPBE single point, with a search for lower electronic states, in our DFT code, 3 runs (128 to 167 atoms): 18 to 35 s each on one H100.", "r²SCAN single point, with a search for lower electronic states, in our DFT code, 11 runs (127 to 168 atoms): 32 to 41 s each on one H200.", "PBEsol single point, with a search for lower electronic states, in our DFT code, 4 runs (127 to 168 atoms): 18 to 24 s each on one H200.", "RPBE single point, with a search for lower electronic states, in our DFT code, 3 runs (127 to 168 atoms): 18 to 26 s each on one H200."]}